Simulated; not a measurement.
{"series": "Thermal ALD from Rh(CH2CHCHCH2)Cp and O3 and then H2", "what_changes": "the film or its face", "about": "These values are gathered from the members' own records, and the series may have further members that aren't given here. A pair of members is compared in the methods that have both. The methods disagree on it if two put it in opposite orders, each by more than any stated margin, and it's otherwise too close to tell if one is within that margin. Signs are counted likewise. A percentage is null where the mean size is within the margin. Agreement between methods doesn't show that they're right.", "quantities": [{"quantity": "the lowest temperature at which the film grows, limited or not, in K", "methods_and_checks": ["Our own mean-field simulations of thermal ALD on one face of the film, every 25 °C from 50 to 650 °C, with rate constants from plane-wave DFT: rev-vdW-DF2's structures and vibrations, and each functional's single points. Doses are 10 Pa of the precursor for 2 s and 100 Pa of each co-reactant for 10 s. optB88-vdW is close kin to rev-vdW-DF2, and RPBE has no dispersion, which can give a molecule a false barrier to landing. The model has only the film's own surface and buries free carbon only where a quantity says so, so it can miss the decomposition that ends a real window. It assumes that by-products never return, so that an uphill cycle can run, that a dose of Si or B limits itself, and that just one layer of a compound film can react in a cycle, and mixes freely. It also assumes that H and a co-reactant's own species don't crowd the precursor's, though in DFT's layers they do. Many windows rest on that, so a note gives rev-vdW-DF2's value with shared crowding where it differs. Each cycle has its own list of steps, whose choice can change a carbon-bearing precursor's growth hundreds of times, and decide whether there is any. A full layer can jam, since a step's products need their whole size in it, which can give a false lack of growth. Growth can be very sensitive to those sizes: making one residue 7% smaller cut one cycle's a hundredfold, and giving fragments that differ only in H their own sizes, in place of one, moved some onsets by over 200 K, in several functionals alike. Growth counts as the film's where it's near its composition, the precursor doesn't go on depositing with its residues, and no one foreign solid stays favoured, with over one atom a nm² of its foreign elements on the face, through all the doses (in unlimited growth, the precursor's) of the last cycle, or of most of the last ones where they swing. One usually is after some dose, so a real film may be impure. Growth doesn't count as self-limited where a longer dose of the precursor, or of a co-reactant with Al or Zn, was found to raise the deposit steeply, to several layers. All four functionals put every checked deposition from a halide, a carbonyl or RuO4 too far uphill, by about half of its enthalpy's mean size, so a lack of growth, or etching, may be false even where they agree. This model missed our pass mark against published processes (70% of each outcome right, and temperatures within 50 K, better than guessing their median and 75% in order). So did an earlier version, whose cases guided its changes. It ran at its own doses, on flat faces, and is fitted to no case, but wasn't built blind to any. Growth counted, self-limited or not, at any temperature that the paper tried, unless one foreign solid stayed favoured. The figures are rev-vdW-DF2's. Its new cases are too few for a pass. Of 6 processes that grew the metal, it grew it in 3, but all of those are just old cases with one more dose. In 6 that grew an oxide or a nitride, it grew no metal, but nothing else either. For 7 precursors, its temperatures of decomposition were a mean 219 K from the published ones (42% of the absolute temperature; +162 K with its sign), or 120 K (23%; +40 K) if their carbon can become graphite, against 85 K for guessing their median. Many of the published ones are only upper bounds, and one is disputed. On the old cases, which are no test of the changes, it grew the metal in 19 of the 24 that did (RPBE in 4, and rev-vdW-DF2 in 2 if every adsorbate crowds every other), and wrongly in 3 of the 11 that didn't. It was off by 78 K (16%; +58 K) in 18 lowest reported temperatures of growth, against 47 K for guessing, and by 267 K (50%; +255 K) in 8 of decomposition, or 126 K (24%; +37 K) with graphite, against 86 K. Temperatures outside 50 to 650 °C count as those ends, and without graphite 9 of the 15 precursors didn't decompose below 650 °C. Most of the processes that grew the metal burn the ligands of Ru, Rh or Ir, and none confirms the model's growth from a chloride, or of a silicide or an aluminide. The model also missed our pass mark on published processes for Co, Cu, Ni, Pt, W and four nitrides, with no silicide or aluminide among them. They were listed beforehand, but the model was then changed after runs on closely related cycles, and a few weren't calculated. In rev-vdW-DF2 it grew the metal in 13 of 15 that did (7 if every adsorbate crowds every other, and 4 in RPBE), though two of those were only a Cu precursor's own decomposition. The count stayed at 13 until more of nitrogen's steps were added, which made it 14, but that came after these results had been seen, so the gain is no test. It grew the metal in just 2 of 12 more that had been set aside as poorer tests. It grew a conducting nitride in 2 of 10 that did, and only from 450 °C. Of 28 that gave an oxide, another nitride or nothing, it wrongly grew the conductor in 11 (4 with that crowding), and nothing in 14. With O₂ or O₃ as the only co-reactant, all 12 processes of Co, Cu, Ni and W really gave oxides, but it gave the metal in 7. It was off by a mean 122 K (23% of the absolute temperature; +89 K with its sign) in 11 lowest reported temperatures of growth, most of all on the nitrides, against 79 K for guessing their median. In 11 temperatures of decomposition, many only bounds and none on Cu or Ni, it was off by 264 K (51%; +264 K), or 135 K (26%; +84 K) with graphite, against 66 K. Those figures count as 650 °C the 2 that didn't grow below that, and the 7 that didn't decompose (1 with graphite)."], "members": [{"member": "Rh(100)", "note": "Perhaps lower in rev-vdW-DF2, r²SCAN+rVV10 and optB88-vdW. With shared crowding, 498 K. At 250 °C rev-vdW-DF2 favours solid C after Rh(CH2CHCHCH2)Cp, by 0.95 eV an atom; and RhO2 after O3, by 0.48 eV an atom. The model keeps such atoms on top, for another dose to remove, so a real film may be less pure, or that solid. As the precursor lands, a ligand already lets go of much of its hold on the metal, so its binding includes that, and its first barriers aren't those of the whole molecule. Whether a search finds such a form is partly chance, and can make similar precursors' binding differ by over 2 eV. The precursor's carbon has no sink in the model's main runs, so any that stays shuts the face, and limits the growth by assumption. A lack of deposition by the precursor alone, or a window's upper end, is therefore no sign that it's stable. In the other limit, if its carbon can also become graphite with no barrier, which may be too easy, the precursor alone first goes on depositing at 275 °C in rev-vdW-DF2. Only bare C atoms and chains become graphite, so any other fragments can jam the face, and delay that by over 100 K. RhO2 leaves as fast as its vapour pressure in the model allows at 350 to 450 °C in RPBE. That rate is an upper bound, and the pressure can be several powers of ten off, so any etching, onset or end of growth there is unsure. Up to 400 °C the film is etched as RhO2 in only some functionals (400 °C in RPBE), so that may be their error. At 400 °C that gas's vapour pressure is about 1e-16 Pa in rev-vdW-DF2, 1e-21 Pa in r²SCAN+rVV10, 1e-17 Pa in optB88-vdW and 1e-4 Pa in RPBE. Near or below the simulated amounts of O*, DFT's layers rebuild the face or react, so their saturation is unsure, and a real face may go on reacting.", "rev-vdW-DF2": 323.0, "r²SCAN+rVV10": 323.0, "optB88-vdW": 323.0, "RPBE": 398.0}, {"member": "Rh(111)", "note": "With shared crowding, 598 K. At 250 °C rev-vdW-DF2 favours solid C after Rh(CH2CHCHCH2)Cp, by 0.92 eV an atom; and RhO2 after O3, by 1.24 eV an atom. The model keeps such atoms on top, for another dose to remove, so a real film may be less pure, or that solid. As the precursor lands, a ligand already lets go of much of its hold on the metal, so its binding includes that, and its first barriers aren't those of the whole molecule. Whether a search finds such a form is partly chance, and can make similar precursors' binding differ by over 2 eV. The precursor's carbon has no sink in the model's main runs, so any that stays shuts the face, and limits the growth by assumption. A lack of deposition by the precursor alone, or a window's upper end, is therefore no sign that it's stable. In the other limit, if its carbon can also become graphite with no barrier, which may be too easy, the precursor alone first goes on depositing at 450 °C in rev-vdW-DF2. Only bare C atoms and chains become graphite, so any other fragments can jam the face, and delay that by over 100 K.", "rev-vdW-DF2": 373.0, "r²SCAN+rVV10": 373.0, "optB88-vdW": 423.0, "RPBE": 398.0}, {"member": "Rh(211)", "note": "Perhaps lower in RPBE. With shared crowding, 573 K. At 275 °C rev-vdW-DF2 favours solid C after Rh(CH2CHCHCH2)Cp, by 1.10 eV an atom; and RhO2 after O3, by 1.03 eV an atom. The model keeps such atoms on top, for another dose to remove, so a real film may be less pure, or that solid. In the model all sites are alike, and each fragment and top has the best place that was found, so on this face every site can act as the step's edge, and the terraces have no paths of their own. As the precursor lands, a ligand already lets go of much of its hold on the metal, so its binding includes that, and its first barriers aren't those of the whole molecule. Whether a search finds such a form is partly chance, and can make similar precursors' binding differ by over 2 eV. The precursor's carbon has no sink in the model's main runs, so any that stays shuts the face, and limits the growth by assumption. A lack of deposition by the precursor alone, or a window's upper end, is therefore no sign that it's stable. In the other limit, if its carbon can also become graphite with no barrier, which may be too easy, the precursor alone first goes on depositing at 325 °C in rev-vdW-DF2. Only bare C atoms and chains become graphite, so any other fragments can jam the face, and delay that by over 100 K. That rate is an upper bound, and the pressure can be several powers of ten off, so any etching, onset or end of growth there is unsure. At 225 °C in rev-vdW-DF2; 225 to 250 °C in r²SCAN+rVV10; 225 °C in optB88-vdW the cycles don't settle, but swing, and their mean is given. Such swings need the model's uniform layer, and may not be real. Up to 400 °C the film is etched as RhO2 in only some functionals (400 °C in RPBE), so that may be their error. At 400 °C that gas's vapour pressure is about 1e-16 Pa in rev-vdW-DF2, 1e-21 Pa in r²SCAN+rVV10, 1e-17 Pa in optB88-vdW and 1e-4 Pa in RPBE. Near or below the simulated amounts of O*, DFT's layers rebuild the face or react, so their saturation is unsure, and a real face may go on reacting.", "rev-vdW-DF2": 423.0, "r²SCAN+rVV10": 423.0, "optB88-vdW": 448.0, "RPBE": 323.0}], "agreement": {"margin": 25.0, "all methods but RPBE": {"on_each_member's_sign": {"agree": 3, "disagree": 0}, "on_each_pair's_order": {"agree": 2, "disagree": 0, "too_close_to_tell": 1}}, "all methods": {"on_each_member's_sign": {"agree": 3, "disagree": 0}, "on_each_pair's_order": {"agree": 0, "disagree": 2, "too_close_to_tell": 1}}, "r²SCAN+rVV10 against rev-vdW-DF2": {"on_each_member's_sign": {"agree": 3, "disagree": 0}, "on_each_pair's_order": {"agree": 3, "disagree": 0}, "mean_difference": 0.0, "mean_absolute_difference_as_percent_of_the_mean_size": 0.0, "mean_absolute_difference_in_changes_between_members_as_percent_of_their_mean_size": 0.0}, "optB88-vdW against rev-vdW-DF2": {"on_each_member's_sign": {"agree": 3, "disagree": 0}, "on_each_pair's_order": {"agree": 2, "disagree": 0, "too_close_to_tell": 1}, "mean_difference": 25.0, "mean_absolute_difference_as_percent_of_the_mean_size": 6.7, "mean_absolute_difference_in_changes_between_members_as_percent_of_their_mean_size": 50.0}, "RPBE against rev-vdW-DF2": {"on_each_member's_sign": {"agree": 3, "disagree": 0}, "on_each_pair's_order": {"agree": 0, "disagree": 2, "too_close_to_tell": 1}, "mean_difference": 0.0, "mean_absolute_difference_as_percent_of_the_mean_size": 17.9, "mean_absolute_difference_in_changes_between_members_as_percent_of_their_mean_size": 175.0}}}, {"quantity": "the lowest temperature at which one dose of the precursor by itself leaves a C atom a nm² in broken ligands, in K", "methods_and_checks": ["Our own mean-field simulations of thermal ALD on one face of the film, every 25 °C from 50 to 650 °C, with rate constants from plane-wave DFT: rev-vdW-DF2's structures and vibrations, and each functional's single points. Doses are 10 Pa of the precursor for 2 s and 100 Pa of each co-reactant for 10 s. optB88-vdW is close kin to rev-vdW-DF2, and RPBE has no dispersion, which can give a molecule a false barrier to landing. The model has only the film's own surface and buries free carbon only where a quantity says so, so it can miss the decomposition that ends a real window. It assumes that by-products never return, so that an uphill cycle can run, that a dose of Si or B limits itself, and that just one layer of a compound film can react in a cycle, and mixes freely. It also assumes that H and a co-reactant's own species don't crowd the precursor's, though in DFT's layers they do. Many windows rest on that, so a note gives rev-vdW-DF2's value with shared crowding where it differs. Each cycle has its own list of steps, whose choice can change a carbon-bearing precursor's growth hundreds of times, and decide whether there is any. A full layer can jam, since a step's products need their whole size in it, which can give a false lack of growth. Growth can be very sensitive to those sizes: making one residue 7% smaller cut one cycle's a hundredfold, and giving fragments that differ only in H their own sizes, in place of one, moved some onsets by over 200 K, in several functionals alike. Growth counts as the film's where it's near its composition, the precursor doesn't go on depositing with its residues, and no one foreign solid stays favoured, with over one atom a nm² of its foreign elements on the face, through all the doses (in unlimited growth, the precursor's) of the last cycle, or of most of the last ones where they swing. One usually is after some dose, so a real film may be impure. Growth doesn't count as self-limited where a longer dose of the precursor, or of a co-reactant with Al or Zn, was found to raise the deposit steeply, to several layers. All four functionals put every checked deposition from a halide, a carbonyl or RuO4 too far uphill, by about half of its enthalpy's mean size, so a lack of growth, or etching, may be false even where they agree. This model missed our pass mark against published processes (70% of each outcome right, and temperatures within 50 K, better than guessing their median and 75% in order). So did an earlier version, whose cases guided its changes. It ran at its own doses, on flat faces, and is fitted to no case, but wasn't built blind to any. Growth counted, self-limited or not, at any temperature that the paper tried, unless one foreign solid stayed favoured. The figures are rev-vdW-DF2's. Its new cases are too few for a pass. Of 6 processes that grew the metal, it grew it in 3, but all of those are just old cases with one more dose. In 6 that grew an oxide or a nitride, it grew no metal, but nothing else either. For 7 precursors, its temperatures of decomposition were a mean 219 K from the published ones (42% of the absolute temperature; +162 K with its sign), or 120 K (23%; +40 K) if their carbon can become graphite, against 85 K for guessing their median. Many of the published ones are only upper bounds, and one is disputed. On the old cases, which are no test of the changes, it grew the metal in 19 of the 24 that did (RPBE in 4, and rev-vdW-DF2 in 2 if every adsorbate crowds every other), and wrongly in 3 of the 11 that didn't. It was off by 78 K (16%; +58 K) in 18 lowest reported temperatures of growth, against 47 K for guessing, and by 267 K (50%; +255 K) in 8 of decomposition, or 126 K (24%; +37 K) with graphite, against 86 K. Temperatures outside 50 to 650 °C count as those ends, and without graphite 9 of the 15 precursors didn't decompose below 650 °C. Most of the processes that grew the metal burn the ligands of Ru, Rh or Ir, and none confirms the model's growth from a chloride, or of a silicide or an aluminide. The model also missed our pass mark on published processes for Co, Cu, Ni, Pt, W and four nitrides, with no silicide or aluminide among them. They were listed beforehand, but the model was then changed after runs on closely related cycles, and a few weren't calculated. In rev-vdW-DF2 it grew the metal in 13 of 15 that did (7 if every adsorbate crowds every other, and 4 in RPBE), though two of those were only a Cu precursor's own decomposition. The count stayed at 13 until more of nitrogen's steps were added, which made it 14, but that came after these results had been seen, so the gain is no test. It grew the metal in just 2 of 12 more that had been set aside as poorer tests. It grew a conducting nitride in 2 of 10 that did, and only from 450 °C. Of 28 that gave an oxide, another nitride or nothing, it wrongly grew the conductor in 11 (4 with that crowding), and nothing in 14. With O₂ or O₃ as the only co-reactant, all 12 processes of Co, Cu, Ni and W really gave oxides, but it gave the metal in 7. It was off by a mean 122 K (23% of the absolute temperature; +89 K with its sign) in 11 lowest reported temperatures of growth, most of all on the nitrides, against 79 K for guessing their median. In 11 temperatures of decomposition, many only bounds and none on Cu or Ni, it was off by 264 K (51%; +264 K), or 135 K (26%; +84 K) with graphite, against 66 K. Those figures count as 650 °C the 2 that didn't grow below that, and the 7 that didn't decompose (1 with graphite)."], "members": [{"member": "Rh(100)", "note": "Perhaps lower in rev-vdW-DF2, r²SCAN+rVV10, optB88-vdW and RPBE. As the precursor lands, a ligand already lets go of much of its hold on the metal, so its binding includes that, and its first barriers aren't those of the whole molecule. Whether a search finds such a form is partly chance, and can make similar precursors' binding differ by over 2 eV. The precursor's carbon has no sink in the model's main runs, so any that stays shuts the face, and limits the growth by assumption. A lack of deposition by the precursor alone, or a window's upper end, is therefore no sign that it's stable. In the other limit, if its carbon can also become graphite with no barrier, which may be too easy, the precursor alone first goes on depositing at 275 °C in rev-vdW-DF2. Only bare C atoms and chains become graphite, so any other fragments can jam the face, and delay that by over 100 K.", "rev-vdW-DF2": 323.0, "r²SCAN+rVV10": 323.0, "optB88-vdW": 323.0, "RPBE": 323.0}, {"member": "Rh(111)", "note": "Perhaps lower in rev-vdW-DF2, r²SCAN+rVV10, optB88-vdW and RPBE. As the precursor lands, a ligand already lets go of much of its hold on the metal, so its binding includes that, and its first barriers aren't those of the whole molecule. Whether a search finds such a form is partly chance, and can make similar precursors' binding differ by over 2 eV. The precursor's carbon has no sink in the model's main runs, so any that stays shuts the face, and limits the growth by assumption. A lack of deposition by the precursor alone, or a window's upper end, is therefore no sign that it's stable. In the other limit, if its carbon can also become graphite with no barrier, which may be too easy, the precursor alone first goes on depositing at 450 °C in rev-vdW-DF2. Only bare C atoms and chains become graphite, so any other fragments can jam the face, and delay that by over 100 K.", "rev-vdW-DF2": 323.0, "r²SCAN+rVV10": 323.0, "optB88-vdW": 323.0, "RPBE": 323.0}, {"member": "Rh(211)", "note": "Perhaps lower in rev-vdW-DF2, r²SCAN+rVV10 and optB88-vdW. In the model all sites are alike, and each fragment and top has the best place that was found, so on this face every site can act as the step's edge, and the terraces have no paths of their own. As the precursor lands, a ligand already lets go of much of its hold on the metal, so its binding includes that, and its first barriers aren't those of the whole molecule. Whether a search finds such a form is partly chance, and can make similar precursors' binding differ by over 2 eV. The precursor's carbon has no sink in the model's main runs, so any that stays shuts the face, and limits the growth by assumption. A lack of deposition by the precursor alone, or a window's upper end, is therefore no sign that it's stable. In the other limit, if its carbon can also become graphite with no barrier, which may be too easy, the precursor alone first goes on depositing at 325 °C in rev-vdW-DF2. Only bare C atoms and chains become graphite, so any other fragments can jam the face, and delay that by over 100 K.", "rev-vdW-DF2": 323.0, "r²SCAN+rVV10": 323.0, "optB88-vdW": 323.0, "RPBE": 348.0}], "agreement": {"margin": 25.0, "all methods but RPBE": {"on_each_member's_sign": {"agree": 3, "disagree": 0}, "on_each_pair's_order": {"agree": 0, "disagree": 0, "too_close_to_tell": 3}}, "all methods": {"on_each_member's_sign": {"agree": 3, "disagree": 0}, "on_each_pair's_order": {"agree": 0, "disagree": 0, "too_close_to_tell": 3}}, "r²SCAN+rVV10 against rev-vdW-DF2": {"on_each_member's_sign": {"agree": 3, "disagree": 0}, "on_each_pair's_order": {"agree": 0, "disagree": 0, "too_close_to_tell": 3}, "mean_difference": 0.0, "mean_absolute_difference_as_percent_of_the_mean_size": 0.0, "mean_absolute_difference_in_changes_between_members_as_percent_of_their_mean_size": null}, "optB88-vdW against rev-vdW-DF2": {"on_each_member's_sign": {"agree": 3, "disagree": 0}, "on_each_pair's_order": {"agree": 0, "disagree": 0, "too_close_to_tell": 3}, "mean_difference": 0.0, "mean_absolute_difference_as_percent_of_the_mean_size": 0.0, "mean_absolute_difference_in_changes_between_members_as_percent_of_their_mean_size": null}, "RPBE against rev-vdW-DF2": {"on_each_member's_sign": {"agree": 3, "disagree": 0}, "on_each_pair's_order": {"agree": 0, "disagree": 0, "too_close_to_tell": 3}, "mean_difference": 8.33, "mean_absolute_difference_as_percent_of_the_mean_size": 2.6, "mean_absolute_difference_in_changes_between_members_as_percent_of_their_mean_size": null}}}, {"quantity": "the lowest temperature at which the precursor by itself goes on depositing if its carbon can also become graphite with no barrier, in K", "methods_and_checks": ["Our own mean-field simulations of thermal ALD on one face of the film, every 25 °C from 50 to 650 °C, with rate constants from plane-wave DFT: rev-vdW-DF2's structures and vibrations, and each functional's single points. Doses are 10 Pa of the precursor for 2 s and 100 Pa of each co-reactant for 10 s. optB88-vdW is close kin to rev-vdW-DF2, and RPBE has no dispersion, which can give a molecule a false barrier to landing. The model has only the film's own surface and buries free carbon only where a quantity says so, so it can miss the decomposition that ends a real window. It assumes that by-products never return, so that an uphill cycle can run, that a dose of Si or B limits itself, and that just one layer of a compound film can react in a cycle, and mixes freely. It also assumes that H and a co-reactant's own species don't crowd the precursor's, though in DFT's layers they do. Many windows rest on that, so a note gives rev-vdW-DF2's value with shared crowding where it differs. Each cycle has its own list of steps, whose choice can change a carbon-bearing precursor's growth hundreds of times, and decide whether there is any. A full layer can jam, since a step's products need their whole size in it, which can give a false lack of growth. Growth can be very sensitive to those sizes: making one residue 7% smaller cut one cycle's a hundredfold, and giving fragments that differ only in H their own sizes, in place of one, moved some onsets by over 200 K, in several functionals alike. Growth counts as the film's where it's near its composition, the precursor doesn't go on depositing with its residues, and no one foreign solid stays favoured, with over one atom a nm² of its foreign elements on the face, through all the doses (in unlimited growth, the precursor's) of the last cycle, or of most of the last ones where they swing. One usually is after some dose, so a real film may be impure. Growth doesn't count as self-limited where a longer dose of the precursor, or of a co-reactant with Al or Zn, was found to raise the deposit steeply, to several layers. All four functionals put every checked deposition from a halide, a carbonyl or RuO4 too far uphill, by about half of its enthalpy's mean size, so a lack of growth, or etching, may be false even where they agree. This model missed our pass mark against published processes (70% of each outcome right, and temperatures within 50 K, better than guessing their median and 75% in order). So did an earlier version, whose cases guided its changes. It ran at its own doses, on flat faces, and is fitted to no case, but wasn't built blind to any. Growth counted, self-limited or not, at any temperature that the paper tried, unless one foreign solid stayed favoured. The figures are rev-vdW-DF2's. Its new cases are too few for a pass. Of 6 processes that grew the metal, it grew it in 3, but all of those are just old cases with one more dose. In 6 that grew an oxide or a nitride, it grew no metal, but nothing else either. For 7 precursors, its temperatures of decomposition were a mean 219 K from the published ones (42% of the absolute temperature; +162 K with its sign), or 120 K (23%; +40 K) if their carbon can become graphite, against 85 K for guessing their median. Many of the published ones are only upper bounds, and one is disputed. On the old cases, which are no test of the changes, it grew the metal in 19 of the 24 that did (RPBE in 4, and rev-vdW-DF2 in 2 if every adsorbate crowds every other), and wrongly in 3 of the 11 that didn't. It was off by 78 K (16%; +58 K) in 18 lowest reported temperatures of growth, against 47 K for guessing, and by 267 K (50%; +255 K) in 8 of decomposition, or 126 K (24%; +37 K) with graphite, against 86 K. Temperatures outside 50 to 650 °C count as those ends, and without graphite 9 of the 15 precursors didn't decompose below 650 °C. Most of the processes that grew the metal burn the ligands of Ru, Rh or Ir, and none confirms the model's growth from a chloride, or of a silicide or an aluminide. The model also missed our pass mark on published processes for Co, Cu, Ni, Pt, W and four nitrides, with no silicide or aluminide among them. They were listed beforehand, but the model was then changed after runs on closely related cycles, and a few weren't calculated. In rev-vdW-DF2 it grew the metal in 13 of 15 that did (7 if every adsorbate crowds every other, and 4 in RPBE), though two of those were only a Cu precursor's own decomposition. The count stayed at 13 until more of nitrogen's steps were added, which made it 14, but that came after these results had been seen, so the gain is no test. It grew the metal in just 2 of 12 more that had been set aside as poorer tests. It grew a conducting nitride in 2 of 10 that did, and only from 450 °C. Of 28 that gave an oxide, another nitride or nothing, it wrongly grew the conductor in 11 (4 with that crowding), and nothing in 14. With O₂ or O₃ as the only co-reactant, all 12 processes of Co, Cu, Ni and W really gave oxides, but it gave the metal in 7. It was off by a mean 122 K (23% of the absolute temperature; +89 K with its sign) in 11 lowest reported temperatures of growth, most of all on the nitrides, against 79 K for guessing their median. In 11 temperatures of decomposition, many only bounds and none on Cu or Ni, it was off by 264 K (51%; +264 K), or 135 K (26%; +84 K) with graphite, against 66 K. Those figures count as 650 °C the 2 that didn't grow below that, and the 7 that didn't decompose (1 with graphite)."], "members": [{"member": "Rh(100)", "note": "As the precursor lands, a ligand already lets go of much of its hold on the metal, so its binding includes that, and its first barriers aren't those of the whole molecule. Whether a search finds such a form is partly chance, and can make similar precursors' binding differ by over 2 eV. The precursor's carbon has no sink in the model's main runs, so any that stays shuts the face, and limits the growth by assumption. A lack of deposition by the precursor alone, or a window's upper end, is therefore no sign that it's stable. In the other limit, if its carbon can also become graphite with no barrier, which may be too easy, the precursor alone first goes on depositing at 275 °C in rev-vdW-DF2. Only bare C atoms and chains become graphite, so any other fragments can jam the face, and delay that by over 100 K.", "rev-vdW-DF2": 548.0, "r²SCAN+rVV10": 623.0, "optB88-vdW": 473.0, "RPBE": 473.0}, {"member": "Rh(111)", "note": "As the precursor lands, a ligand already lets go of much of its hold on the metal, so its binding includes that, and its first barriers aren't those of the whole molecule. Whether a search finds such a form is partly chance, and can make similar precursors' binding differ by over 2 eV. The precursor's carbon has no sink in the model's main runs, so any that stays shuts the face, and limits the growth by assumption. A lack of deposition by the precursor alone, or a window's upper end, is therefore no sign that it's stable. In the other limit, if its carbon can also become graphite with no barrier, which may be too easy, the precursor alone first goes on depositing at 450 °C in rev-vdW-DF2. Only bare C atoms and chains become graphite, so any other fragments can jam the face, and delay that by over 100 K.", "rev-vdW-DF2": 723.0, "r²SCAN+rVV10": 773.0, "optB88-vdW": 723.0, "RPBE": 648.0}, {"member": "Rh(211)", "note": "With shared crowding, 473 K. In the model all sites are alike, and each fragment and top has the best place that was found, so on this face every site can act as the step's edge, and the terraces have no paths of their own. As the precursor lands, a ligand already lets go of much of its hold on the metal, so its binding includes that, and its first barriers aren't those of the whole molecule. Whether a search finds such a form is partly chance, and can make similar precursors' binding differ by over 2 eV. The precursor's carbon has no sink in the model's main runs, so any that stays shuts the face, and limits the growth by assumption. A lack of deposition by the precursor alone, or a window's upper end, is therefore no sign that it's stable. In the other limit, if its carbon can also become graphite with no barrier, which may be too easy, the precursor alone first goes on depositing at 325 °C in rev-vdW-DF2. Only bare C atoms and chains become graphite, so any other fragments can jam the face, and delay that by over 100 K.", "rev-vdW-DF2": 598.0, "r²SCAN+rVV10": 648.0, "optB88-vdW": 623.0, "RPBE": 523.0}], "agreement": {"margin": 25.0, "all methods but RPBE": {"on_each_member's_sign": {"agree": 3, "disagree": 0}, "on_each_pair's_order": {"agree": 2, "disagree": 0, "too_close_to_tell": 1}}, "all methods": {"on_each_member's_sign": {"agree": 3, "disagree": 0}, "on_each_pair's_order": {"agree": 2, "disagree": 0, "too_close_to_tell": 1}}, "r²SCAN+rVV10 against rev-vdW-DF2": {"on_each_member's_sign": {"agree": 3, "disagree": 0}, "on_each_pair's_order": {"agree": 2, "disagree": 0, "too_close_to_tell": 1}, "mean_difference": 58.3, "mean_absolute_difference_as_percent_of_the_mean_size": 9.4, "mean_absolute_difference_in_changes_between_members_as_percent_of_their_mean_size": 14.3}, "optB88-vdW against rev-vdW-DF2": {"on_each_member's_sign": {"agree": 3, "disagree": 0}, "on_each_pair's_order": {"agree": 3, "disagree": 0}, "mean_difference": -16.7, "mean_absolute_difference_as_percent_of_the_mean_size": 5.4, "mean_absolute_difference_in_changes_between_members_as_percent_of_their_mean_size": 57.1}, "RPBE against rev-vdW-DF2": {"on_each_member's_sign": {"agree": 3, "disagree": 0}, "on_each_pair's_order": {"agree": 3, "disagree": 0}, "mean_difference": -75.0, "mean_absolute_difference_as_percent_of_the_mean_size": 12.0, "mean_absolute_difference_in_changes_between_members_as_percent_of_their_mean_size": 0.0}}}, {"quantity": "the width of the film's window of self-limited growth up to 400 °C, in K (25 for each temperature in it)", "methods_and_checks": ["Our own mean-field simulations of thermal ALD on one face of the film, every 25 °C from 50 to 650 °C, with rate constants from plane-wave DFT: rev-vdW-DF2's structures and vibrations, and each functional's single points. Doses are 10 Pa of the precursor for 2 s and 100 Pa of each co-reactant for 10 s. optB88-vdW is close kin to rev-vdW-DF2, and RPBE has no dispersion, which can give a molecule a false barrier to landing. The model has only the film's own surface and buries free carbon only where a quantity says so, so it can miss the decomposition that ends a real window. It assumes that by-products never return, so that an uphill cycle can run, that a dose of Si or B limits itself, and that just one layer of a compound film can react in a cycle, and mixes freely. It also assumes that H and a co-reactant's own species don't crowd the precursor's, though in DFT's layers they do. Many windows rest on that, so a note gives rev-vdW-DF2's value with shared crowding where it differs. Each cycle has its own list of steps, whose choice can change a carbon-bearing precursor's growth hundreds of times, and decide whether there is any. A full layer can jam, since a step's products need their whole size in it, which can give a false lack of growth. Growth can be very sensitive to those sizes: making one residue 7% smaller cut one cycle's a hundredfold, and giving fragments that differ only in H their own sizes, in place of one, moved some onsets by over 200 K, in several functionals alike. Growth counts as the film's where it's near its composition, the precursor doesn't go on depositing with its residues, and no one foreign solid stays favoured, with over one atom a nm² of its foreign elements on the face, through all the doses (in unlimited growth, the precursor's) of the last cycle, or of most of the last ones where they swing. One usually is after some dose, so a real film may be impure. Growth doesn't count as self-limited where a longer dose of the precursor, or of a co-reactant with Al or Zn, was found to raise the deposit steeply, to several layers. All four functionals put every checked deposition from a halide, a carbonyl or RuO4 too far uphill, by about half of its enthalpy's mean size, so a lack of growth, or etching, may be false even where they agree. This model missed our pass mark against published processes (70% of each outcome right, and temperatures within 50 K, better than guessing their median and 75% in order). So did an earlier version, whose cases guided its changes. It ran at its own doses, on flat faces, and is fitted to no case, but wasn't built blind to any. Growth counted, self-limited or not, at any temperature that the paper tried, unless one foreign solid stayed favoured. The figures are rev-vdW-DF2's. Its new cases are too few for a pass. Of 6 processes that grew the metal, it grew it in 3, but all of those are just old cases with one more dose. In 6 that grew an oxide or a nitride, it grew no metal, but nothing else either. For 7 precursors, its temperatures of decomposition were a mean 219 K from the published ones (42% of the absolute temperature; +162 K with its sign), or 120 K (23%; +40 K) if their carbon can become graphite, against 85 K for guessing their median. Many of the published ones are only upper bounds, and one is disputed. On the old cases, which are no test of the changes, it grew the metal in 19 of the 24 that did (RPBE in 4, and rev-vdW-DF2 in 2 if every adsorbate crowds every other), and wrongly in 3 of the 11 that didn't. It was off by 78 K (16%; +58 K) in 18 lowest reported temperatures of growth, against 47 K for guessing, and by 267 K (50%; +255 K) in 8 of decomposition, or 126 K (24%; +37 K) with graphite, against 86 K. Temperatures outside 50 to 650 °C count as those ends, and without graphite 9 of the 15 precursors didn't decompose below 650 °C. Most of the processes that grew the metal burn the ligands of Ru, Rh or Ir, and none confirms the model's growth from a chloride, or of a silicide or an aluminide. The model also missed our pass mark on published processes for Co, Cu, Ni, Pt, W and four nitrides, with no silicide or aluminide among them. They were listed beforehand, but the model was then changed after runs on closely related cycles, and a few weren't calculated. In rev-vdW-DF2 it grew the metal in 13 of 15 that did (7 if every adsorbate crowds every other, and 4 in RPBE), though two of those were only a Cu precursor's own decomposition. The count stayed at 13 until more of nitrogen's steps were added, which made it 14, but that came after these results had been seen, so the gain is no test. It grew the metal in just 2 of 12 more that had been set aside as poorer tests. It grew a conducting nitride in 2 of 10 that did, and only from 450 °C. Of 28 that gave an oxide, another nitride or nothing, it wrongly grew the conductor in 11 (4 with that crowding), and nothing in 14. With O₂ or O₃ as the only co-reactant, all 12 processes of Co, Cu, Ni and W really gave oxides, but it gave the metal in 7. It was off by a mean 122 K (23% of the absolute temperature; +89 K with its sign) in 11 lowest reported temperatures of growth, most of all on the nitrides, against 79 K for guessing their median. In 11 temperatures of decomposition, many only bounds and none on Cu or Ni, it was off by 264 K (51%; +264 K), or 135 K (26%; +84 K) with graphite, against 66 K. Those figures count as 650 °C the 2 that didn't grow below that, and the 7 that didn't decompose (1 with graphite)."], "members": [{"member": "Rh(100)", "note": "With shared crowding, 200 K. The precursor's own deposition leaves 175 K of rev-vdW-DF2's window if its carbon can also become graphite with no barrier. At 250 °C rev-vdW-DF2 favours solid C after Rh(CH2CHCHCH2)Cp, by 0.95 eV an atom; and RhO2 after O3, by 0.48 eV an atom. The model keeps such atoms on top, for another dose to remove, so a real film may be less pure, or that solid. As the precursor lands, a ligand already lets go of much of its hold on the metal, so its binding includes that, and its first barriers aren't those of the whole molecule. Whether a search finds such a form is partly chance, and can make similar precursors' binding differ by over 2 eV. The precursor's carbon has no sink in the model's main runs, so any that stays shuts the face, and limits the growth by assumption. A lack of deposition by the precursor alone, or a window's upper end, is therefore no sign that it's stable. In the other limit, if its carbon can also become graphite with no barrier, which may be too easy, the precursor alone first goes on depositing at 275 °C in rev-vdW-DF2. Only bare C atoms and chains become graphite, so any other fragments can jam the face, and delay that by over 100 K. RhO2 leaves as fast as its vapour pressure in the model allows at 350 to 450 °C in RPBE. That rate is an upper bound, and the pressure can be several powers of ten off, so any etching, onset or end of growth there is unsure. Up to 400 °C the film is etched as RhO2 in only some functionals (400 °C in RPBE), so that may be their error. At 400 °C that gas's vapour pressure is about 1e-16 Pa in rev-vdW-DF2, 1e-21 Pa in r²SCAN+rVV10, 1e-17 Pa in optB88-vdW and 1e-4 Pa in RPBE. Near or below the simulated amounts of O*, DFT's layers rebuild the face or react, so their saturation is unsure, and a real face may go on reacting.", "rev-vdW-DF2": 325.0, "optB88-vdW": 300.0, "RPBE": 275.0}, {"member": "Rh(111)", "note": "With shared crowding, 100 K. At 250 °C rev-vdW-DF2 favours solid C after Rh(CH2CHCHCH2)Cp, by 0.92 eV an atom; and RhO2 after O3, by 1.24 eV an atom. The model keeps such atoms on top, for another dose to remove, so a real film may be less pure, or that solid. As the precursor lands, a ligand already lets go of much of its hold on the metal, so its binding includes that, and its first barriers aren't those of the whole molecule. Whether a search finds such a form is partly chance, and can make similar precursors' binding differ by over 2 eV. The precursor's carbon has no sink in the model's main runs, so any that stays shuts the face, and limits the growth by assumption. A lack of deposition by the precursor alone, or a window's upper end, is therefore no sign that it's stable. In the other limit, if its carbon can also become graphite with no barrier, which may be too easy, the precursor alone first goes on depositing at 450 °C in rev-vdW-DF2. Only bare C atoms and chains become graphite, so any other fragments can jam the face, and delay that by over 100 K.", "rev-vdW-DF2": 325.0, "r²SCAN+rVV10": 325.0, "optB88-vdW": 275.0, "RPBE": 300.0}, {"member": "Rh(211)", "note": "With shared crowding, 125 K. The precursor's own deposition leaves 175 K of rev-vdW-DF2's window if its carbon can also become graphite with no barrier. At 275 °C rev-vdW-DF2 favours solid C after Rh(CH2CHCHCH2)Cp, by 1.10 eV an atom; and RhO2 after O3, by 1.03 eV an atom. The model keeps such atoms on top, for another dose to remove, so a real film may be less pure, or that solid. In the model all sites are alike, and each fragment and top has the best place that was found, so on this face every site can act as the step's edge, and the terraces have no paths of their own. As the precursor lands, a ligand already lets go of much of its hold on the metal, so its binding includes that, and its first barriers aren't those of the whole molecule. Whether a search finds such a form is partly chance, and can make similar precursors' binding differ by over 2 eV. The precursor's carbon has no sink in the model's main runs, so any that stays shuts the face, and limits the growth by assumption. A lack of deposition by the precursor alone, or a window's upper end, is therefore no sign that it's stable. In the other limit, if its carbon can also become graphite with no barrier, which may be too easy, the precursor alone first goes on depositing at 325 °C in rev-vdW-DF2. Only bare C atoms and chains become graphite, so any other fragments can jam the face, and delay that by over 100 K. That rate is an upper bound, and the pressure can be several powers of ten off, so any etching, onset or end of growth there is unsure. At 225 °C in rev-vdW-DF2; 225 to 250 °C in r²SCAN+rVV10; 225 °C in optB88-vdW the cycles don't settle, but swing, and their mean is given. Such swings need the model's uniform layer, and may not be real. Up to 400 °C the film is etched as RhO2 in only some functionals (400 °C in RPBE), so that may be their error. At 400 °C that gas's vapour pressure is about 1e-16 Pa in rev-vdW-DF2, 1e-21 Pa in r²SCAN+rVV10, 1e-17 Pa in optB88-vdW and 1e-4 Pa in RPBE. Near or below the simulated amounts of O*, DFT's layers rebuild the face or react, so their saturation is unsure, and a real face may go on reacting.", "rev-vdW-DF2": 275.0, "r²SCAN+rVV10": 275.0, "optB88-vdW": 250.0, "RPBE": 300.0}]}]}